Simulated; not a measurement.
{"material": "Pm-3m SmRh(100) on Pnma GaO₂H(100)", "family": "metals on semiconductors and insulators", "design": {"substrate": "GaO2H", "film": "SmRh", "fit": 1}, "method": "One abrupt interface between two stoichiometric slabs in vacuum, at 0 K, with the film strained to the substrate. Indices are on the axes of each space group's standard setting. Each crystal was relaxed beforehand in r²SCAN+rVV10 in VASP. The learned potential PET-MAD ranked its faces and endings, and with D3 chose the arrangement, and but for magnetic metals and some other magnets set the film's thinning and inner displacements and each slab's far face, which DFT holds as they are. r²SCAN+rVV10 in our DFT code (PAW, 480 eV, dipole correction) relaxed up to 6 Å on each side of the interface, and the same atoms of each slab alone, for up to three pairs of endings. The values are those of the pair with the highest work of separation less the cost of its two cuts, which is the potential's. Band edges are those of the unstrained bulk crystals in HSE06, plus any spin–orbit shift from r²SCAN in VASP, lined up by the atoms' potentials in each slab's middle, and followed to the interface along any field there.", "check_against_measurements": {"summary": "The barriers were compared with published measurements on 249 pairs, whatever face was measured and with a pair's two barriers related by its measured gap, and were 0.45 eV off for electrons and 0.53 for holes (root mean square), with the largest misses on wide gaps. Their differences between two substrates under one metal beat predicting none, though for electrons only narrowly without the gaps of over 5 eV, but those between two metals on one substrate didn't: they were 0.44 eV off against 0.38, though 70% of those measured at 0.2 eV or more had the right sign. The works were compared with those of 62 pairs, mostly from liquid drops on ceramics or glass and then raised by 28% (the median by which the solid metals' calculated surface energies exceed their liquids' measured surface tensions), and were 0.76 J/m² too high on average, most of all on nitrides, SiC and diamond, and their differences were worse than predicting none (1.04 against 0.54 J/m²). The dipole is unchecked. Where two metals' barriers were calculated to differ by 0.65 eV or more, the measured difference was typically a third of that, so a ranking of metals is the calculation's, and may not hold in real contacts. The 25 electron barriers that were calculated at 0.6 eV or less, with 1.5 eV or more for holes, were 0.5 eV too low on average. About a fifth of the library was added after this comparison: most of its magnets, ordered alloys and semimetals, every crystal of over 24 atoms, and those with Pr, Nd or a noble gas. Eleven electron barriers with those metals, seven of them Cr's, were then 0.77 eV off, or 0.43 without Cr on BN, which was 2.2 eV too low. Three more were stopped unfinished.", "properties": {"electron barrier": {"bar": "missed, with an error in a change of substrate of 0.63 eV, against a bar of 0.40 and 1.31 for predicting no change", "least_change_taken_as_resolved": "0.65 eV"}, "hole barrier": {"bar": "missed, with an error in a change of substrate of 0.80 eV, against a bar of 0.40 and 1.71 for predicting no change", "least_change_taken_as_resolved": "0.8 eV"}}, "failed": {"a barrier's change between two metals on one substrate": "an error of 0.44 eV, against a bar of 0.40 and 0.38 for predicting no change", "work of separation": "an error in a change of 1.04 J/m², against a bar of 0.45 and 0.54 for predicting no change"}}, "known_limit": "Against measurements of liquid metals on crystals with a gap, this method's works of separation did worse than predicting no change. They are those of ideal, clean faces, and can be many times the measured ones, above all on diamond, SiC and nitrides. Where our DFT code holds a lanthanide's 4f shell in the core, it uses pslibrary's PAW files with an added f projector. That projector was set by agreement with VASP, so a repeat in VASP isn't wholly independent. Where a line on other endings gives only their values, their warnings weren't printed. Such an ending may have a field, charge in its bands, next to no gap or rearranged atoms, as about half of those in a test of junctions did.", "warnings": ["The 4f electrons of Sm are held in the core, as for a trivalent atom, by pslibrary's PAW files with an added f projector that was set by agreement with VASP.", "Nothing tests whether the two crystals would react, or whether this interface could be grown. Other faces, endings or oxygen contents can give very different values."], "caution": "Some of these results are doubtful; see the notes after them.", "substrate": {"formula": "GaO2H", "space_group": "Pnma", "lattice_lengths_A": [9.763, 2.968, 4.479], "face": "(100)", "cells_in_the_ending": 1, "outer_planes_before_relaxing": "O, H at 0.3 Å, Ga at 0.8 Å, O at 1.3 Å", "hse06_gap_eV": 5.52, "r2scan_rvv10_gap_without_spin_orbit_coupling_eV": 4.35, "spin_orbit_coupling_included": true, "bare_ionisation_energy_eV": 8.72, "bare_electron_affinity_eV": 3.2}, "film": {"formula": "SmRh", "space_group": "Pm-3m", "lattice_lengths_A": [3.468, 3.468, 3.468], "face": "(100)", "cells_in_the_ending": 1, "outer_planes_before_relaxing": "Sm, Rh at 1.7 Å", "note": "The lattice lengths are the unstrained crystal's, and the bare levels the strained film's.", "bare_work_function_eV": 3.84}, "fit": "6 cells of SmRh(100) on 5 of GaO₂H(100), with [012] along [02-1], in 66.5 Å² and 208 atoms; the film is strained by −3.7% and −4.3% in the plane and +3.9% along its normal", "values": {"electron_barrier_eV": 0.36, "hole_barrier_eV": 5.16, "work_of_separation_J_per_m2": 1.87, "shortest_distance_across_A": 2.38, "interface_dipole_eV": 0.27}, "standard_errors": {"electron_barrier_eV": 0.2, "hole_barrier_eV": 0.2, "interface_dipole_eV": 0.2}, "definitions": {"electron_barrier_eV": "The substrate's conduction edge less the Fermi level.", "hole_barrier_eV": "The Fermi level less the substrate's valence edge.", "work_of_separation_J_per_m2": "The energy to part the interface into two relaxed slabs, with the film still strained.", "shortest_distance_across_A": "The shortest distance between an atom of the substrate and one of the film.", "interface_dipole_eV": "How far joining raises the film's levels against the substrate's, from where a common vacuum level puts them.", "standard_errors": "Rough allowances for tied endings, a field in a slab, charge in r²SCAN's bands or a semimetal's gap on the k-mesh. They aren't statistical, and leave out the method's own error."}, "search": ["the learned potential PET-MAD, with D3's dispersion, relaxed 32 placings of 2 pairs of endings, and has a work of separation of 1.88 J/m² for this one", "GaO₂H ends, before relaxing and in one cell of its face, in O, H at 0.3 Å, Ga at 0.8 Å, O at 1.3 Å", "SmRh ends, before relaxing and in one cell of its face, in Sm, Rh at 1.7 Å", "the potential has no spin, and was given Y in place of Sm"], "other_endings": ["in the same DFT with SmRh ending in Rh, Sm at 1.7 Å, which ranks 0.90 J/m² behind: electron barrier 1.22 eV, hole barrier 4.30 eV, dipole +0.10 eV and work of separation 0.97 J/m² (its joined cell's furthest atom, of Sm, moved 1.29 Å; less sure, for a rearranged joined cell)"], "bonding": "shortest distance across 2.38 Å (Sm–O, the film's atom first); contacts within 1.17 times their covalent radii and 0.7 Å of both atoms' shortest: Sm–O 15.0 per nm² at 2.38–2.72 Å, Sm–Ga 3.0 per nm² at 3.22–3.30 Å", "structure": {"cell_A": [[-5.936, 4.479, 0.0], [-2.968, -8.958, 0.0], [0.0, 0.0, 46.08]], "symbols": "O H Ga O O Ga H O O H Ga O O Ga H O O H Ga O O Ga H O O H Ga O O Ga H O O H Ga O O Ga H O O H Ga O O Ga H O O H Ga O O Ga H O O H Ga O O Ga H O O H Ga O O Ga H O O H Ga O O Ga H O O H Ga O O Ga H O O H Ga O O Ga H O O H Ga O O Ga H O O H Ga O O Ga H O O H Ga O O Ga H O O H Ga O O Ga H O O H Ga O O Ga H O O H Ga O O Ga H O O H Ga O O Ga H O O H Ga O O Ga H O Rh Sm Rh Sm Rh Sm Rh Sm Rh Sm Rh Sm Rh Sm Rh Sm Rh Sm Rh Sm Rh Sm Rh Sm Rh Sm Rh Sm Rh Sm Rh Sm Rh Sm Rh Sm Rh Sm Rh Sm Rh Sm Rh Sm Rh Sm Rh Sm", "substrate_atoms": 160, "positions_from_the_learned_potential_A": [[-5.19, -3.88, 6.81], [-5.19, -2.92, 6.97], [-3.71, -0.23, 7.8], [-5.2, -1.44, 8.18], [-3.71, -3.62, 9.36], [-5.2, -2.48, 9.8], [-3.71, -0.42, 10.33], [-3.71, -1.36, 10.66], [-5.19, -3.13, 11.76], [-5.19, -4.07, 12.11], [-3.71, -2.0, 12.61], [-5.19, -0.86, 13.1], [-3.71, -3.1, 14.2], [-5.19, -4.24, 14.7], [-3.71, -1.83, 15.2], [-3.71, -0.89, 15.55], [-5.19, -3.59, 16.64], [-5.19, -2.65, 16.99], [-3.71, -0.24, 17.49], [-5.19, -1.37, 17.98], [-3.71, -3.61, 19.09], [-5.19, -2.48, 19.58], [-3.71, -0.41, 20.08], [-3.71, -1.35, 20.43], [-5.2, -3.1, 21.56], [-5.18, -4.05, 21.86], [-3.75, -1.95, 22.36], [-5.22, -0.85, 23.02], [-3.73, -3.09, 23.92], [-5.2, -4.31, 24.33], [-4.3, -2.61, 25.34], [-4.68, -2.78, 26.25], [-5.19, 0.6, 6.81], [-5.19, 1.56, 6.97], [-6.68, -4.71, 7.8], [-5.2, 3.04, 8.18], [-3.71, 0.85, 9.36], [-5.2, 2.0, 9.8], [-6.68, -4.89, 10.33], [-6.68, -5.84, 10.66], [-5.19, 1.35, 11.76], [-5.19, 0.41, 12.11], [-3.71, 2.48, 12.61], [-5.19, 3.61, 13.1], [-3.71, 1.37, 14.2], [-5.19, 0.24, 14.7], [-3.71, 2.65, 15.2], [-6.68, -5.37, 15.55], [-5.19, 0.89, 16.64], [-5.19, 1.83, 16.99], [-6.68, -4.72, 17.49], [-5.19, 3.1, 17.98], [-3.71, 0.86, 19.09], [-5.19, 2.0, 19.58], [-6.68, -4.89, 20.08], [-6.68, -5.83, 20.43], [-5.21, 1.36, 21.6], [-5.2, 0.44, 22.02], [-3.76, 2.54, 22.32], [-5.21, 3.63, 23.0], [-3.7, 1.45, 23.93], [-5.19, 0.33, 24.73], [-6.33, -6.39, 24.93], [-6.17, -5.64, 25.6], [-2.23, -3.88, 6.81], [-2.22, -2.92, 6.97], [-0.74, -0.23, 7.8], [-2.23, -1.44, 8.18], [-6.68, 0.85, 9.36], [-2.23, -2.48, 9.8], [-0.74, -0.42, 10.33], [-0.74, -1.36, 10.66], [-2.23, -3.13, 11.76], [-2.23, -4.07, 12.11], [-0.74, -2.0, 12.61], [-2.23, -0.86, 13.1], [-6.68, 1.37, 14.2], [-2.23, -4.24, 14.7], [-0.74, -1.83, 15.2], [-0.74, -0.89, 15.55], [-2.23, -3.59, 16.64], [-2.23, -2.65, 16.99], [-0.74, -0.24, 17.49], [-2.23, -1.37, 17.98], [-6.68, 0.86, 19.09], [-2.23, -2.48, 19.58], [-0.74, -0.41, 20.08], [-0.74, -1.35, 20.43], [-2.22, -3.11, 21.55], [-2.22, -4.07, 21.77], [-0.72, -2.01, 22.4], [-2.22, -0.9, 22.83], [-6.74, 1.41, 24.1], [-2.25, -4.23, 24.24], [-1.56, -1.4, 25.43], [-2.1, -0.63, 25.7], [-2.23, 0.6, 6.81], [-2.22, 1.56, 6.97], [-3.71, -4.71, 7.8], [-5.2, -5.92, 8.18], [-3.71, -8.1, 9.36], [-5.2, -6.96, 9.8], [-3.71, -4.89, 10.33], [-3.71, -5.84, 10.66], [-2.23, 1.35, 11.76], [-2.23, 0.41, 12.11], [-3.71, -6.48, 12.61], [-5.19, -5.34, 13.1], [-3.71, -7.58, 14.2], [-2.23, 0.24, 14.7], [-3.71, -6.31, 15.2], [-3.71, -5.37, 15.55], [-2.23, 0.89, 16.64], [-5.19, -7.13, 16.99], [-3.71, -4.72, 17.49], [-5.19, -5.85, 17.98], [-3.71, -8.09, 19.09], [-5.19, -6.96, 19.58], [-3.71, -4.89, 20.08], [-3.71, -5.83, 20.43], [-2.22, 1.35, 21.52], [-2.23, 0.38, 21.7], [-3.69, -6.51, 22.3], [-5.19, -5.37, 22.81], [-3.7, -7.5, 24.01], [-2.22, 0.4, 24.11], [-3.61, -6.08, 25.04], [-3.67, -5.14, 25.36], [-8.16, -3.88, 6.81], [-8.16, -2.92, 6.97], [-6.68, -0.23, 7.8], [-2.23, -5.92, 8.18], [-6.68, -3.62, 9.36], [-8.16, -2.48, 9.8], [-6.68, -0.42, 10.33], [-6.68, -1.36, 10.66], [-8.16, -3.13, 11.76], [-8.16, -4.07, 12.11], [-6.68, -2.0, 12.61], [-2.23, -5.34, 13.1], [-6.68, -3.1, 14.2], [-8.16, -4.24, 14.7], [-6.68, -1.83, 15.2], [-6.68, -0.89, 15.55], [-8.16, -3.59, 16.64], [-8.16, -2.65, 16.99], [-6.68, -0.24, 17.49], [-2.23, -5.85, 17.98], [-6.68, -3.61, 19.09], [-8.16, -2.48, 19.58], [-6.68, -0.41, 20.08], [-6.68, -1.35, 20.43], [-8.14, -3.15, 21.57], [-8.16, -4.07, 21.98], [-6.65, -2.02, 22.38], [-2.22, -5.41, 22.84], [-6.66, -3.16, 24.07], [-8.18, -4.26, 24.7], [-6.91, -1.72, 24.98], [-7.12, -0.95, 25.58], [-2.73, 1.26, 39.27], [-3.48, -8.44, 37.88], [-2.73, 1.27, 36.06], [-3.48, -8.43, 34.39], [-2.73, 1.27, 32.59], [-3.5, -8.44, 30.89], [-2.79, 1.33, 29.04], [-0.73, 0.42, 27.46], [-4.22, -3.22, 39.27], [-1.99, -3.96, 37.88], [-4.22, -3.21, 36.06], [-1.99, -3.95, 34.39], [-4.22, -3.21, 32.59], [-1.96, -3.95, 30.92], [-4.15, -3.23, 29.25], [-1.77, -4.01, 27.45], [-5.7, -0.23, 39.27], [-3.48, -0.97, 37.88], [-5.7, -0.22, 36.06], [-3.48, -0.97, 34.39], [-5.7, -0.22, 32.59], [-3.48, -0.97, 30.9], [-5.74, -0.26, 29.13], [-3.69, -1.03, 27.41], [-1.25, -1.72, 39.27], [-4.96, 2.01, 37.88], [-1.25, -1.72, 36.06], [-4.96, 2.02, 34.39], [-1.25, -1.71, 32.59], [-4.95, 2.03, 30.85], [-1.25, -1.74, 29.05], [-4.75, 2.26, 27.25], [-7.19, -4.71, 39.27], [-4.96, -5.45, 37.88], [-7.19, -4.7, 36.06], [-4.96, -5.45, 34.39], [-7.19, -4.7, 32.59], [-4.95, -5.44, 30.92], [-7.2, -4.69, 29.11], [-4.81, -5.27, 27.46], [-2.73, -6.2, 39.27], [-6.45, -2.47, 37.88], [-2.73, -6.2, 36.06], [-6.44, -2.46, 34.39], [-2.73, -6.19, 32.59], [-6.46, -2.47, 30.9], [-2.74, -6.17, 29.11], [-6.64, -2.53, 27.37]], "relaxed_positions_A": [[-5.19, -3.88, 6.81], [-5.19, -2.92, 6.97], [-3.71, -0.23, 7.8], [-5.2, -1.44, 8.18], [-3.71, -3.62, 9.36], [-5.2, -2.48, 9.8], [-3.71, -0.42, 10.33], [-3.71, -1.36, 10.66], [-5.19, -3.13, 11.76], [-5.19, -4.07, 12.11], [-3.71, -2.0, 12.61], [-5.19, -0.86, 13.1], [-3.71, -3.1, 14.2], [-5.19, -4.24, 14.7], [-3.71, -1.83, 15.2], [-3.71, -0.89, 15.55], [-5.19, -3.59, 16.64], [-5.19, -2.65, 16.99], [-3.71, -0.24, 17.49], [-5.19, -1.37, 17.98], [-3.71, -3.61, 19.09], [-5.19, -2.48, 19.58], [-3.71, -0.41, 20.08], [-3.71, -1.35, 20.43], [-5.2, -3.11, 21.52], [-5.18, -4.06, 21.86], [-3.75, -1.96, 22.38], [-5.21, -0.86, 22.99], [-3.69, -3.14, 23.87], [-5.19, -4.28, 24.41], [-4.32, -2.54, 25.35], [-4.8, -2.9, 26.14], [-5.19, 0.6, 6.81], [-5.19, 1.56, 6.97], [-6.68, -4.71, 7.8], [-5.2, 3.04, 8.18], [-3.71, 0.85, 9.36], [-5.2, 2.0, 9.8], [-6.68, -4.89, 10.33], [-6.68, -5.84, 10.66], [-5.19, 1.35, 11.76], [-5.19, 0.41, 12.11], [-3.71, 2.48, 12.61], [-5.19, 3.61, 13.1], [-3.71, 1.37, 14.2], [-5.19, 0.24, 14.7], [-3.71, 2.65, 15.2], [-6.68, -5.37, 15.55], [-5.19, 0.89, 16.64], [-5.19, 1.83, 16.99], [-6.68, -4.72, 17.49], [-5.19, 3.1, 17.98], [-3.71, 0.86, 19.09], [-5.19, 2.0, 19.58], [-6.68, -4.89, 20.08], [-6.68, -5.83, 20.43], [-5.21, 1.35, 21.57], [-5.19, 0.43, 21.98], [-3.76, 2.55, 22.36], [-5.23, 3.62, 22.97], [-3.69, 1.43, 23.91], [-5.2, 0.3, 24.76], [-6.32, -6.34, 24.97], [-6.21, -5.55, 25.57], [-2.23, -3.88, 6.81], [-2.22, -2.92, 6.97], [-0.74, -0.23, 7.8], [-2.23, -1.44, 8.18], [-6.68, 0.85, 9.36], [-2.23, -2.48, 9.8], [-0.74, -0.42, 10.33], [-0.74, -1.36, 10.66], [-2.23, -3.13, 11.76], [-2.23, -4.07, 12.11], [-0.74, -2.0, 12.61], [-2.23, -0.86, 13.1], [-6.68, 1.37, 14.2], [-2.23, -4.24, 14.7], [-0.74, -1.83, 15.2], [-0.74, -0.89, 15.55], [-2.23, -3.59, 16.64], [-2.23, -2.65, 16.99], [-0.74, -0.24, 17.49], [-2.23, -1.37, 17.98], [-6.68, 0.86, 19.09], [-2.23, -2.48, 19.58], [-0.74, -0.41, 20.08], [-0.74, -1.35, 20.43], [-2.21, -3.11, 21.52], [-2.22, -4.06, 21.77], [-0.72, -2.04, 22.45], [-2.22, -0.89, 22.8], [-6.74, 1.39, 24.11], [-2.24, -4.3, 24.27], [-1.57, -1.47, 25.36], [-2.1, -0.71, 25.67], [-2.23, 0.6, 6.81], [-2.22, 1.56, 6.97], [-3.71, -4.71, 7.8], [-5.2, -5.92, 8.18], [-3.71, -8.1, 9.36], [-5.2, -6.96, 9.8], [-3.71, -4.89, 10.33], [-3.71, -5.84, 10.66], [-2.23, 1.35, 11.76], [-2.23, 0.41, 12.11], [-3.71, -6.48, 12.61], [-5.19, -5.34, 13.1], [-3.71, -7.58, 14.2], [-2.23, 0.24, 14.7], [-3.71, -6.31, 15.2], [-3.71, -5.37, 15.55], [-2.23, 0.89, 16.64], [-5.19, -7.13, 16.99], [-3.71, -4.72, 17.49], [-5.19, -5.85, 17.98], [-3.71, -8.09, 19.09], [-5.19, -6.96, 19.58], [-3.71, -4.89, 20.08], [-3.71, -5.83, 20.43], [-2.23, 1.36, 21.48], [-2.22, 0.4, 21.71], [-3.71, -6.5, 22.33], [-5.19, -5.35, 22.81], [-3.73, -7.51, 23.97], [-2.24, 0.37, 24.14], [-3.63, -6.14, 25.02], [-3.66, -5.2, 25.34], [-8.16, -3.88, 6.81], [-8.16, -2.92, 6.97], [-6.68, -0.23, 7.8], [-2.23, -5.92, 8.18], [-6.68, -3.62, 9.36], [-8.16, -2.48, 9.8], [-6.68, -0.42, 10.33], [-6.68, -1.36, 10.66], [-8.16, -3.13, 11.76], [-8.16, -4.07, 12.11], [-6.68, -2.0, 12.61], [-2.23, -5.34, 13.1], [-6.68, -3.1, 14.2], [-8.16, -4.24, 14.7], [-6.68, -1.83, 15.2], [-6.68, -0.89, 15.55], [-8.16, -3.59, 16.64], [-8.16, -2.65, 16.99], [-6.68, -0.24, 17.49], [-2.23, -5.85, 17.98], [-6.68, -3.61, 19.09], [-8.16, -2.48, 19.58], [-6.68, -0.41, 20.08], [-6.68, -1.35, 20.43], [-8.15, -3.14, 21.53], [-8.18, -4.07, 21.93], [-6.64, -2.03, 22.41], [-2.21, -5.4, 22.8], [-6.67, -3.17, 24.0], [-8.18, -4.23, 24.7], [-6.91, -1.76, 24.98], [-7.06, -0.94, 25.52], [-2.76, 1.3, 39.57], [-3.5, -8.4, 38.17], [-2.76, 1.3, 36.36], [-3.5, -8.4, 34.68], [-2.76, 1.31, 32.88], [-3.55, -8.41, 31.08], [-2.84, 1.35, 29.12], [-0.73, 0.44, 27.57], [-4.24, -3.18, 39.57], [-2.01, -3.93, 38.17], [-4.24, -3.18, 36.36], [-2.01, -3.92, 34.68], [-4.24, -3.17, 32.88], [-1.96, -3.91, 31.13], [-4.14, -3.17, 29.39], [-1.76, -3.96, 27.57], [-5.72, -0.19, 39.57], [-3.5, -0.94, 38.17], [-5.72, -0.19, 36.36], [-3.5, -0.93, 34.68], [-5.72, -0.19, 32.88], [-3.51, -0.93, 31.09], [-5.74, -0.2, 29.22], [-3.7, -1.07, 27.51], [-1.27, -1.69, 39.57], [-4.98, 2.05, 38.17], [-1.27, -1.68, 36.36], [-4.98, 2.05, 34.68], [-1.27, -1.68, 32.88], [-4.95, 2.07, 31.05], [-1.27, -1.73, 29.17], [-4.78, 2.27, 27.38], [-7.21, -4.67, 39.57], [-4.98, -5.42, 38.17], [-7.21, -4.67, 36.36], [-4.98, -5.41, 34.68], [-7.21, -4.67, 32.88], [-4.96, -5.4, 31.1], [-7.23, -4.65, 29.24], [-4.79, -5.21, 27.57], [-2.76, -6.17, 39.57], [-6.47, -2.43, 38.17], [-2.76, -6.16, 36.36], [-6.47, -2.43, 34.68], [-2.76, -6.16, 32.88], [-6.49, -2.45, 31.1], [-2.76, -6.13, 29.26], [-6.67, -2.5, 27.55]], "largest_force_eV_per_A": 0.234}, "notes_on_the_results": {"warnings": ["The Fermi level has reached r²SCAN's own conduction band, whose carriers hold it back, so the barriers are less sure. The edges are read just behind the relaxed atoms.", "The joined cell has rearranged, moving an atom of O in GaO₂H by 2.4 Å, and another search could end elsewhere."]}, "run_times": ["structure search with the learned potential PET-MAD and D3 (208 atoms): 815 s on 16 vCPUs (AMD EPYC).", "r²SCAN+rVV10 potentials and edges of a bulk crystal in our DFT code (16 atoms): 7 s on 16 vCPUs (Intel Xeon).", "HSE06 band edges of a bulk crystal in our DFT code (16 atoms): 7 s on 16 vCPUs (AMD EPYC).", "r²SCAN+rVV10 relaxation of a slab in our DFT code, 2 runs (160 to 208 atoms): 146 to 733 s each on 16 vCPUs (AMD EPYC).", "r²SCAN+rVV10 single point of a slab in our DFT code (208 atoms): 280 s on 60 vCPUs (AMD EPYC).", "r²SCAN+rVV10 single point of a slab in our DFT code (160 atoms): 197 s on 16 vCPUs (AMD EPYC).", "r²SCAN+rVV10 relaxation of a slab in our DFT code, 2 runs (48 atoms): 289 to 505 s each on 16 vCPUs (Intel Xeon).", "r²SCAN+rVV10 single point of a slab in our DFT code, 2 runs (48 atoms): 257 to 485 s each on 16 vCPUs (AMD EPYC, Intel Xeon).", "r²SCAN+rVV10 relaxation of a slab in our DFT code (208 atoms): 3,157 s on 16 vCPUs (AMD EPYC).", "r²SCAN+rVV10 single point of a slab in our DFT code (208 atoms): 1,558 s on 60 vCPUs (Intel Xeon)."]}